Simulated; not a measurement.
{"property": "segregation of a dopant, solute or vacancy to a planar fault", "host": "Mo", "host_structure": "bcc", "fault": "top of the slip by 1/2[1 1 -1] on (1 1 2)", "guest": "Zr on a site of Mo", "series": ["Guests on sites of Mo at the top of the slip by 1/2[1 1 -1] on (1 1 2) in bcc Mo"], "definition": "A segregation energy is that of the cell with the guest at a site, less that with it at the reference, 11.0 Å from the fault's middle. A negative one means that the fault binds the guest. The crystal has slipped by 0.43 of the vector, where its energy is highest, so a negative one lowers the barrier to slip.", "method": "r²SCAN, with plane waves and PAW, in a fixed periodic cell of 102 sites, in which the faults lie 22 Å apart and the guest 8.9 Å from its images. The learned potential PET-MAD, which knows no charge, relaxed 15 starts, with the guest or its neighbours pushed off each site. r²SCAN relaxed every atom, from each ideal site, keeping each start's symmetry, with each atomic plane's centre held sideways. The plane waves faded out smoothly about a cutoff of 450 eV, with Gaussian smearing of 0.2 eV, and energies are taken to zero width. It was relaxed on 4×4×1 k-points, and its energy is on 7×7×2. The DFT code's search for lower electronic states ran on each final structure, on the coarser mesh, and included magnetic ones. PBEsol and RPBE repeated the main sites as single points on r²SCAN's structures, at 300 and 300 eV. The structures were scaled by 0.993 for PBEsol and 1.008 for RPBE, which brings the pure host to that functional's own volume. There is no spin–orbit coupling, and no vibration or temperature. Neighbours are listed out to 3.33 Å, or to 1.22 times the nearest one's distance if that is more.", "known_errors": "These segregation energies haven't been checked against measurements. Wider or longer cells, or denser k-meshes, moved the energies of ten substitutional solutes in nonmagnetic elemental metals by 0.005 eV (5%) on average, and at most by 0.02. Larger cells weren't tried in compounds. A search with three times the starts and no symmetry changed one of 13 cases drawn at random, none of them an interstitial, by over 0.01 eV. That was Ni in TiN, by 0.06, which can leave its site in several directions. A metal's expansion is an estimate, corrected by the finer mesh's stress and a guessed stiffness, and can differ by 0.05 Å from its relaxed structure's.", "segregation_energy_on_the_site_nearest_the_fault's_middle_eV": {"r2SCAN": -0.353, "PBEsol": -0.264, "RPBE": -0.278}, "agreement": "The methods agree on the sign. They span 0.089, or 30% of their mean size.", "sites": [{"height_ang": -0.75, "segregation_energy_eV": {"r2SCAN": -0.353, "PBEsol": -0.264, "RPBE": -0.278}, "r2SCAN": {"without_the_guest": {"neighbours_ang": "2 Mo at 2.701, 3 Mo at 2.724, 2 Mo at 2.729, 1 Mo at 2.857, 3 Mo at 3.147", "bader_charge_e": -0.03}, "neighbours_ang": "2 Mo at 2.786, 2 Mo at 2.822, 1 Mo at 2.841, 1 Mo at 2.847, 2 Mo at 2.920, 2 Mo at 3.202, 1 Mo at 3.236, 1 Mo at 3.377", "move_off_the_site_ang": 0.1, "bader_charge_e": 1.2, "segregation_on_the_coarser_mesh_eV": -0.338}}, {"height_ang": -2.03, "segregation_energy_eV": {"r2SCAN": -0.111, "PBEsol": -0.061, "RPBE": -0.076}, "r2SCAN": {"without_the_guest": {"neighbours_ang": "1 Mo at 2.715, 4 Mo at 2.727, 2 Mo at 2.730, 1 Mo at 2.857, 1 Mo at 3.139, 4 Mo at 3.150", "bader_charge_e": 0.02}, "neighbours_ang": "1 Mo at 2.774, 2 Mo at 2.800, 2 Mo at 2.810, 1 Mo at 2.814, 1 Mo at 2.837, 1 Mo at 2.864, 2 Mo at 3.146, 1 Mo at 3.192, 2 Mo at 3.203", "move_off_the_site_ang": 0.07, "bader_charge_e": 1.2, "segregation_on_the_coarser_mesh_eV": -0.108}}, {"height_ang": -3.32, "segregation_energy_eV": {"r2SCAN": 0.053}, "r2SCAN": {"without_the_guest": {"neighbours_ang": "1 Mo at 2.715, 3 Mo at 2.722, 4 Mo at 2.730, 1 Mo at 3.139, 3 Mo at 3.145, 2 Mo at 3.152", "bader_charge_e": 0.01}, "neighbours_ang": "2 Mo at 2.775, 4 Mo at 2.780, 2 Mo at 2.786, 4 Mo at 3.169, 2 Mo at 3.173", "move_off_the_site_ang": 0.01, "bader_charge_e": 1.19, "segregation_on_the_coarser_mesh_eV": 0.054}}, {"height_ang": -9.74, "segregation_energy_eV": {"r2SCAN": -0.02}, "r2SCAN": {"without_the_guest": {"neighbours_ang": "7 Mo at 2.728, 1 Mo at 2.732, 5 Mo at 3.150, 1 Mo at 3.154", "bader_charge_e": 0.0}, "neighbours_ang": "3 Mo at 2.778, 5 Mo at 2.782, 5 Mo at 3.172, 1 Mo at 3.178", "move_off_the_site_ang": 0.0, "bader_charge_e": 1.2, "segregation_on_the_coarser_mesh_eV": -0.031}}, {"height_ang": -11.03, "role": "the reference", "stands_at_eV": 0.0, "r2SCAN": {"without_the_guest": {"neighbours_ang": "8 Mo at 2.729, 6 Mo at 3.150", "bader_charge_e": 0.0}, "neighbours_ang": "2 Mo at 2.776, 6 Mo at 2.781, 6 Mo at 3.172", "move_off_the_site_ang": 0.0, "bader_charge_e": 1.19}}], "relaxation_volume_at_the_reference_from_the_cell's_pressure_r2SCAN_ang3": 4.7, "clean_fault_r2SCAN": {"energy_mJ_per_m2": 1591, "expansion_along_the_normal_ang": 0.18, "volume_for_each_site_ang3": 15.77}, "perfect_crystal_r2SCAN": {"space_group": "Im-3m (229)", "unstrained_cell_to_which_the_indices_refer": {"a_ang": 3.151, "b_ang": 3.151, "c_ang": 3.151, "alpha": 90.0, "beta": 90.0, "gamma": 90.0}, "bulk_modulus_at_fixed_shape_and_sites_GPa": 272}, "structures_r2SCAN": {"about": "The atoms are those nearest the guest, in Å from it, with z along the fault's normal.", "cell_ang": [[0.0, -8.912, 0.0], [8.186, 4.456, 0.0], [0.646, -2.228, 22.051]], "at_a_height_of_-0.75_ang": ["Zr 0.000 0.000 0.000", "Mo -0.269 2.365 1.448", "Mo -0.268 -2.362 1.453", "Mo -0.926 -2.259 -1.415", "Mo -0.924 2.260 -1.417", "Mo 0.922 0.000 -2.687", "Mo 0.640 0.003 2.774", "Mo 2.916 0.004 -0.107", "Mo -2.919 0.001 -0.118", "Mo 1.835 -2.218 -1.398", "Mo 1.835 2.222 -1.399", "Mo -1.826 0.001 -2.671", "Mo -2.055 0.001 2.679", "Mo 2.453 -2.223 1.399", "Mo 2.457 2.227 1.399", "Mo -2.973 2.231 1.401", "Mo -2.976 -2.231 1.400", "Mo 3.369 0.001 2.680", "Mo 0.002 4.459 -0.150", "Mo -3.636 -2.213 -1.401", "Mo -3.634 2.215 -1.401", "Mo 3.664 0.002 -2.683", "Mo 0.001 -2.225 -3.959", "Mo 0.001 2.228 -3.961", "Mo -1.178 -2.237 3.995", "Mo -1.178 2.241 3.994", "Mo 1.566 -2.231 3.993", "Mo 1.566 2.233 3.994"], "at_the_reference": ["Zr 0.000 0.000 0.000", "Mo 2.776 0.000 0.002", "Mo -2.776 0.000 -0.002", "Mo 0.926 -2.272 1.311", "Mo 0.918 0.000 -2.625", "Mo -0.918 0.000 2.625", "Mo -0.926 2.272 -1.311", "Mo 0.926 2.271 1.310", "Mo -0.926 -2.271 -1.310", "Mo 1.834 -2.239 -1.297", "Mo -1.834 2.239 1.297", "Mo 1.833 2.239 -1.296", "Mo -1.833 -2.239 1.296", "Mo 1.831 0.000 2.594", "Mo -1.831 0.000 -2.594", "Mo 0.000 -4.456 0.000", "Mo 3.636 -2.228 1.296", "Mo -3.636 2.228 -1.296", "Mo 3.637 2.228 1.296", "Mo -3.637 -2.228 -1.296", "Mo -3.641 0.000 2.582", "Mo 3.641 0.000 -2.582", "Mo -0.001 -2.234 -3.873", "Mo 0.001 2.234 3.873", "Mo 0.000 2.234 -3.873", "Mo 0.000 -2.234 3.873"]}, "run_times": ["r²SCAN relaxation of the perfect crystal, in the DFT code (1 atoms): 13 s on 8 vCPUs (AMD EPYC).", "r²SCAN single points of the perfect crystal, in the DFT code, in which at least one calculation stopped for want of memory (17 atoms): 650 s on 8 vCPUs (AMD EPYC).", "r²SCAN relaxations and single points along a slip, in the DFT code, 2 runs (17 atoms): 301 to 2,166 s each on 16 vCPUs (AMD EPYC).", "a search of a guest's sites and forms on the learned potential PET-MAD (102 atoms): 35 s on 16 vCPUs (Intel Xeon).", "r²SCAN runs of the wide cell without a guest, in the DFT code, 2 runs (102 atoms): 293 to 820 s each on 16 vCPUs (AMD EPYC, Intel Xeon).", "r²SCAN relaxation and single point of a guest at one site, in the DFT code, 5 runs (102 atoms): 2,276 to 3,378 s each on 16 vCPUs (AMD EPYC 9755, Intel Xeon).", "PBEsol search for the perfect crystal's volume, in the DFT code (1 atoms): 5 s on 8 vCPUs (AMD EPYC).", "PBEsol single points on r²SCAN's structures, in the DFT code, 3 runs (102 atoms): 543 to 874 s each on 16 vCPUs (Intel Xeon 6975P-C, Intel Xeon Platinum 8488C).", "RPBE search for the perfect crystal's volume, in the DFT code (1 atoms): 6 s on 8 vCPUs (AMD EPYC).", "RPBE single points on r²SCAN's structures, in the DFT code, 3 runs (102 atoms): 561 to 636 s each on 16 vCPUs (Intel Xeon 6975P-C)."]}